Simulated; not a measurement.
{"formula": "Cu3GeO4", "space_group": "I-42m", "property": "Bader charges", "method": {"name": "r²SCAN+U (U = 3 eV on Cu), with Bader's analysis of the density", "program": "our DFT code", "known_error": "In our tests on over 100 crystals, our DFT code's and VASP's mean charges of an element differed by 0.01 e in the median, and by about 0.3 e at most, in perchlorates, where our DFT code's match a calculation with all the electrons."}, "notes": ["Sites are numbered by element in the order of the structure's list, and are given only where an element's atoms differ by 0.05 e or more.", "A Bader charge is not an oxidation state: in a salt it's usually smaller, and in an alloy it also counts how the atoms share the space.", "Our own script averages the atoms' charges, and gives any maximum of the density on a bond between two like atoms of a non-metal or metalloid to those atoms.", "Electrons between the atoms, as in an electride, count as an atom's unless the density has a maximum there.", "The remaining notes are on the crystal's structure and ground state.", "r²SCAN+U can choose the wrong magnetic order, or give one to a crystal that really has none."], "caution": "The crystal's structure or ground state is in some doubt; see the notes after the results.", "values": {"mean_charges_e": {"Cu": 0.85, "Ge": 2.42, "O": -1.24}, "charges_of_unlike_sites_e": {"Cu1": 1.05, "Cu2": 0.76}, "mean_basin_volumes_Å3": {"Cu": 12.3, "Ge": 7.7, "O": 12.4}}, "structure": {"cell": {"a": 4.534, "c": 9.146}, "sites": [["Cu", "2a", 0, 0, 0], ["Cu", "4d", 0, 0.5, 0.25], ["Ge", "2b", 0, 0, 0.5], ["O", "8i", 0.2282, 0.2282, 0.3926]], "relaxed_in": "r²SCAN+U (U = 3 eV on Cu)", "starting_structure": "a guess, made by putting other elements into a known structure and scaling its cell"}, "ground_state": {"method": "r²SCAN+U", "program": "our DFT code", "energy_above_hull_meV_per_atom": 107, "magnetic_order": "ferromagnetic", "kind_of_order_is_decided_in_this_method": false}, "notes_on_the_results": {"notes": ["The remaining notes are on the crystal's structure and ground state.", "The magnetic order is undecided, since the lowest states are too close to rank with confidence.", "The gap depends on the order: in r²SCAN+U and on the same k-points, another state, with opposed spins and no net moment, has a gap of 0.23 eV.", "The crystal comes out as a metal with its U, which suits insulators: a U favours moments, and an order of charges or orbitals that would open a gap can be missed."]}, "run_times": {"this_property": ["Our DFT code, r²SCAN+U single point with Bader charges (8 atoms, 1,024 k-points, spin-polarised): 99 s on 4 vCPUs (AMD EPYC)."]}}